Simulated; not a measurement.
{"formula": "Ni8In2Sb", "space_group": "C2/m", "property": "plasma frequency and Fermi velocity", "method": {"name": "r²SCAN", "program": "The DFT code and BoltzTraP2 26.3.1", "known_error": "In our tests on 28 metals, its plasma frequencies missed the measured ones by 13% in the median and were mostly too high, most of all in the magnets Fe and FeSn, at 1.7 and 2.6 times the measured."}, "notes": ["BoltzTraP2 interpolated the bands from 9792 irreducible k-points. The sums over the Fermi surface are at 300 K, without spin–orbit coupling. The plasma frequency is Drude's, unscreened. All electrons are taken to have one mean free path λ, which isn't calculated. Correlations that make electrons heavier are left out."], "caution": "The crystal's structure or ground state is in some doubt; see the notes after the results.", "structure": {"cell": {"a": 13.227, "b": 3.822, "c": 5.852, "beta": 106.71}, "sites": [["Ni", "4i", 0.0841, 0, 0.455], ["Ni", "4i", 0.1747, 0, 0.9084], ["Ni", "4i", 0.3605, 0, 0.8268], ["Ni", "4i", 0.4657, 0, 0.2828], ["In", "4i", 0.2831, 0, 0.3463], ["Sb", "2a", 0, 0, 0]], "relaxed_in": "r²SCAN", "starting_structure": "a guess, made by putting other elements into a known structure and scaling its cell"}, "values": {"plasma_frequency_eV": 4.35, "rms_fermi_velocity_1e5_m_per_s": 3.34, "resistivity_times_mean_free_path_1e-16_ohm_m2": 9.43, "lowest_plasma_frequency_eV": 4.13, "highest_plasma_frequency_eV": 4.65, "resistivity_times_mean_free_path_along_best_axis_1e-16_ohm_m2": 8.79, "resistivity_times_mean_free_path_along_worst_axis_1e-16_ohm_m2": 10.8}, "ground_state": {"method": "r²SCAN", "program": "dft", "energy_above_hull_meV_per_atom": 103, "magnetic_order": "none"}, "notes_on_the_results": {"notes": ["The plasma frequency is 4.65 eV at 3° from the normal to the ab plane, 4.25 along b and 4.13 at 3° from a, with a root mean square of 4.35. On their own k-mesh, these sums have 0.84 states per eV and atom at the Fermi level.", "The resistivity times λ is 8.79 × 10⁻¹⁶ Ω m² at 2° from the normal to the ab plane, 8.98 along b and 10.8 at 2° from a, with a harmonic mean of 9.43.", "The remaining notes are on the crystal's structure and ground state.", "The crystal's relaxation moved far from the starting structure."]}, "run_times": {"this_property": ["r²SCAN single point with band energies, 23 runs (11 atoms, 360 k-points): from 15 s (bands at 164 k-points) to 40 s (bands at 890 k-points) on 16 vCPUs (AMD EPYC), summing to 10 min.", "BoltzTraP2, band interpolation and Boltzmann transport, 4 runs (11 atoms, 9 bands): from 6 s (164 irreducible k-points) to 59 s (3,128 irreducible k-points) on 4 vCPUs (AMD EPYC), summing to 81 s.", "BoltzTraP2, band interpolation and Boltzmann transport (11 atoms, 9 bands, 9,792 irreducible k-points): 5.8 min on 32 vCPUs (AMD EPYC).", "Together these used 6.0 vCPU-hours."]}}